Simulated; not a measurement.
{"material": "amorphous Ge₃₄Te₆₆", "family": "chalcogenide glasses", "design": {"Ge": 34, "As": 0, "Sb": 0, "Si": 0, "Ga": 0, "chalcogens": {"Te": 100}}, "nominal_atomic_percent": {"Ge": 34, "Te": 66.0}, "method": "One small cell of this glass, which a learned potential quenched from the melt. r²SCAN-D3 in the DFT code relaxed the atoms without spin, in a cell whose volume the potential had set, and HSE06 was run on the result. A gap lies between a cell's highest filled and lowest empty levels at Γ. The gap without tail states leaves about four orbitals per hundred atoms out of each band. The formation energy is from the elements' crystals, with no correction. The quench is many orders of magnitude faster than any real melt's, and the glass has no hydrogen or pores, so a deposited film may be denser or lighter. This composition may crystallise or unmix when it is really melted. In tests r²SCAN-D3 lowered the potential's resting cells by 20 to 75 meV/atom, so the potential's structures are approximate.", "check_against_measurements": "None of these values has been checked against measurements.", "atoms_in_the_cell": {"Ge": 27, "Te": 52}, "shows_crystalline_order": false, "formation_energy_ev_per_atom": 0.049, "r2scan_gap_ev": 0.324, "r2scan_gap_without_tail_states_ev": 0.811, "hse06_gap_ev": 0.518, "hse06_gap_without_tail_states_ev": 1.096, "relaxation": {"converged": true, "steps": 26, "energy_change_ev": -3.021, "largest_force_left_ev_per_angstrom": 0.05}, "structure_from_the_learned_potential": {"cubic_cell_side_angstrom": 13.908, "positions_angstrom": {"Ge": [[5.251, 11.14, 7.425], [10.667, 12.392, 9.018], [3.818, 13.193, 12.349], [9.474, 12.774, 1.208], [6.027, 6.837, 3.278], [13.43, 13.009, 13.455], [13.707, 5.274, 12.058], [5.486, 6.687, 13.461], [0.362, 6.591, 5.121], [11.477, 6.649, 12.039], [3.564, 8.415, 5.869], [10.931, 13.002, 13.074], [4.331, 1.021, 1.439], [10.901, 12.662, 5.16], [0.492, 3.475, 1.756], [8.966, 6.353, 0.846], [12.25, 6.926, 1.912], [5.051, 10.593, 0.164], [8.769, 13.805, 8.151], [8.549, 10.188, 6.349], [12.422, 1.63, 10.516], [0.368, 0.908, 11.967], [2.099, 3.199, 5.353], [2.043, 6.397, 8.744], [4.83, 4.511, 8.084], [11.967, 1.193, 4.946], [7.953, 5.778, 10.846]], "Te": [[2.929, 10.636, 8.637], [11.147, 8.447, 0.066], [13.485, 4.118, 4.784], [10.914, 11.34, 2.876], [5.456, 1.211, 12.981], [12.784, 13.848, 8.557], [13.743, 7.22, 7.604], [4.91, 10.969, 11.489], [13.641, 9.446, 10.815], [9.726, 4.67, 12.459], [2.875, 6.462, 4.306], [0.824, 10.769, 12.996], [3.086, 3.172, 2.607], [8.568, 1.241, 1.929], [9.794, 2.759, 5.331], [8.266, 8.489, 2.856], [10.797, 7.929, 9.779], [12.899, 8.456, 3.905], [0.279, 13.753, 1.95], [6.203, 3.824, 10.354], [3.416, 13.372, 4.661], [1.647, 7.245, 11.274], [7.619, 10.87, 0.737], [1.264, 0.656, 5.847], [11.214, 10.649, 7.06], [8.279, 13.005, 5.648], [5.03, 13.76, 7.169], [5.619, 3.193, 5.956], [2.234, 0.057, 10.411], [4.058, 5.295, 11.767], [3.218, 12.426, 1.061], [1.574, 10.094, 6.286], [11.913, 1.425, 2.223], [9.376, 7.595, 5.314], [7.198, 5.473, 5.331], [6.515, 4.946, 1.286], [9.068, 6.208, 8.529], [10.502, 11.103, 11.337], [10.621, 4.998, 2.485], [7.342, 10.237, 8.718], [10.103, 1.126, 11.627], [12.761, 4.079, 9.736], [6.591, 0.12, 9.556], [2.31, 3.775, 8.484], [9.524, 2.416, 8.02], [0.644, 6.132, 0.996], [6.202, 0.499, 3.173], [7.211, 8.005, 12.014], [5.493, 9.984, 5.039], [3.973, 8.329, 0.902], [1.396, 3.016, 13.033], [4.549, 7.252, 8.114]]}}, "structure_relaxed_by_dft": {"cubic_cell_side_angstrom": 13.908, "positions_angstrom": {"Ge": [[5.269, 10.892, 7.856], [10.741, 12.533, 8.824], [3.747, 13.42, 12.364], [9.429, 12.532, 0.943], [5.968, 7.253, 3.142], [13.362, 13.102, 13.236], [13.589, 5.029, 11.646], [5.291, 6.719, 13.451], [0.458, 6.496, 5.213], [11.596, 6.528, 12.097], [3.674, 8.257, 6.07], [10.906, 13.08, 12.845], [4.117, 1.04, 1.588], [10.92, 12.734, 4.979], [0.321, 3.427, 2.444], [8.934, 6.829, 0.795], [12.318, 6.948, 2.102], [5.537, 11.068, 0.473], [8.848, 0.06, 8.022], [8.474, 10.154, 6.404], [12.526, 1.618, 10.223], [0.361, 0.954, 11.76], [2.801, 3.428, 5.326], [2.242, 6.136, 8.989], [4.937, 4.11, 8.25], [11.702, 1.442, 4.625], [7.88, 5.742, 10.678]], "Te": [[3.07, 10.159, 9.232], [11.669, 8.417, 0.015], [13.372, 4.089, 5.053], [10.895, 11.286, 2.765], [5.156, 1.571, 13.15], [12.916, 13.813, 8.294], [0.134, 7.076, 7.813], [5.113, 11.295, 11.722], [13.815, 9.636, 10.576], [9.614, 4.864, 12.512], [2.899, 6.837, 4.074], [0.716, 10.818, 12.949], [3.194, 3.359, 2.558], [8.22, 0.813, 1.674], [9.13, 2.194, 4.822], [8.191, 8.958, 2.753], [11.083, 7.971, 9.951], [12.888, 8.44, 4.188], [0.011, 13.867, 1.77], [6.674, 3.504, 10.159], [3.353, 13.014, 4.736], [1.774, 6.914, 11.546], [8.138, 10.36, 0.005], [1.564, 1.017, 5.531], [11.226, 10.701, 6.945], [8.27, 12.928, 5.59], [5.047, 13.49, 7.472], [5.447, 2.891, 6.016], [2.273, 0.025, 10.277], [3.611, 4.96, 12.495], [2.758, 12.75, 0.864], [1.908, 10.09, 6.69], [11.506, 1.416, 1.978], [9.16, 7.683, 5.254], [7.104, 5.872, 5.448], [6.639, 5.276, 1.329], [9.328, 6.253, 8.613], [10.227, 11.285, 11.098], [10.377, 5.292, 2.509], [7.554, 10.06, 8.856], [10.268, 1.352, 11.5], [12.869, 4.049, 9.276], [6.824, 13.89, 9.637], [2.46, 3.547, 8.943], [9.503, 2.538, 7.547], [0.677, 5.955, 1.383], [5.818, 0.112, 3.31], [6.741, 7.904, 11.645], [5.552, 9.937, 5.385], [4.231, 8.691, 0.859], [0.428, 3.086, 13.258], [4.722, 6.867, 8.292]]}}, "run_times": ["a learned potential's quench at 0.5 K/ps in LAMMPS, 4 melts to a run, 4 runs (400 atoms): 4,054 to 4,507 s each on 4 vCPUs (Intel Xeon).", "a learned potential's quench of 6 small cells in LAMMPS (80 atoms): 219 s on 4 vCPUs (AMD EPYC).", "r²SCAN-D3 relaxation, 6 runs (79 to 80 atoms): 255 to 1,025 s each on 16 vCPUs (AMD EPYC, Intel Xeon).", "r²SCAN-D3 single point, 6 runs (79 to 80 atoms): 9 to 16 s each on 16 vCPUs (AMD EPYC, Intel Xeon).", "HSE06 single point, 6 runs (79 to 80 atoms): 25 to 80 s each on 16 vCPUs (AMD EPYC, Intel Xeon)."]}